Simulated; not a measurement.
{"title": "Ar dissolved in IrO₂, between its sites and at its vacancies", "series": ["Ar in conducting borides, oxides and phosphides, at vacancies", "Ar in conducting borides, oxides and phosphides, between the sites", "Light impurities in IrO₂, at Ir vacancies", "Light impurities in IrO₂, at O vacancies", "Light impurities in IrO₂, between the sites"], "method": "Plane-wave PAW DFT in VASP 6.6.1, in a neutral periodic cell of the ideal crystal, of fixed size, with no spin–orbit coupling. The supercells have no spin, though PBEsol tested the guest's main structures for a moment. The learned potentials PET-MAD-S 1.6 and PET-OMat-S 1.0 proposed structures and shaped the optimiser's steps, and give none of the values. r²SCAN relaxed them with quicker settings: a coarse 2×2×2 k-mesh, a smearing of 0.2 eV, a cutoff of 400 eV, and softer PAW datasets, some with fewer semicore shells. Those also gave the guest's force constants, by central differences with the host held still. Its final energies are single points at 500 eV, with the recommended or harder datasets, on a 5×5×5 mesh in the coarse mesh's density (Harris's energy), extrapolated from a smearing of 0.1 eV to none. For those each structure was given any symmetry that it had within 0.1 Å, and stretched to those datasets' lattice, which was relaxed at 800 eV. r²SCAN+rVV10, PBEsol and RPBE gave single points at those structures on the coarse mesh, stretched to each one's own lattice (for r²SCAN+rVV10 only to first order, by the pressure), and take r²SCAN's correction for the mesh and its force constants. Each relaxed its own gases and elements.", "search": "Each potential relaxed the guest from starts all over the crystal and within 2.8 Å of each vacancy, and shook the lowest forms. Forms with a neighbour of another element in the vacancy, and the guest at that neighbour's site, were also sought. r²SCAN screened the unlike low ones by single points, and relaxed the likeliest. A lower form can be missed, and the guest meets no other defect or guest. Twenty random cases were searched again, harder and from another seed but with the same potentials. They gave no lower interstitial, and one trap that was 0.04 eV lower. ", "definitions": "A solution energy is that of putting one guest atom in the crystal, in the lowest form found, and is positive where that costs energy. It's static unless it has the zero-point energies, of the guest and the gas alone. At a vacancy the guest may take the empty site or lie beside it, and the removed atom joins its own pure element (face-centred cubic Ir; O₂ gas), so those energies are lower in a crystal that is poor in that element, and the sites are not for one equilibrium. A binding energy is that gained when an interstitial guest meets a vacancy that is already there. A solubility is the guests per host atom in equilibrium with 1 bar of each named gas, for an ideal gas and guests that don't meet. Above about −2 it only says how far the guest's activity must fall for the solution to be dilute, and any compound that the guest forms with the host would cap it. Values at a temperature count the guest's own harmonic vibrations and its equivalent places, but not the host's vibrations, expansion, melting or changes of phase, which can be worth a decade or two. A relaxation volume is the defect's swelling of the crystal at a fixed shape: the rise in the cell's pressure times its volume, over the bulk modulus for an even scaling of the perfect crystal. A free crystal's can differ much where the crystal is anisotropic or its atoms shift under pressure, and a small one even in sign. The strain energy is roughly what the even swelling would release, and hasn't been taken off.", "known_errors": "We found no sound measurement for this sort of guest and host, so these values are unchecked. In tests, a still finer mesh moved solution and binding energies by up to 0.07 eV (6%) in eight cases, harder datasets at 600 eV by up to 0.04 eV (1%) in six, and a self-consistent density moved five solution energies by up to 0.03 eV (1%). Seventeen metals' vacancies were within 3% of a second program's. The fine mesh's own correction can be 0.6 eV (20 to 60%), so the other methods, which borrow it, aren't wholly independent. The cell's size wasn't tested. Relaxation volumes come from the coarse mesh, and were up to 12% off for five interstitials, and probably about 20% for copper's vacancy, though one doubtful test gave 50%.", "host": {"name": "IrO₂", "structure": "rutile", "space_group": "P4_2/mnm (136)", "r²SCAN lattice constants, Å": [4.505, 4.505, 3.177], "r²SCAN bulk modulus, under a uniform stretch with no relaxation, GPa": 307, "supercell": "144 sites, about 13 Å or more from their images", "formation energy, eV per atom": {"r²SCAN": -0.89, "r²SCAN+rVV10": -0.94, "PBEsol": -0.85, "RPBE": -0.58}, "r²SCAN mean Bader charges, e": {"Ir": 1.75, "O": -0.87}}, "forms": {"as an interstitial": {"solution energy, eV": {"from Ar gas": {"static": {"r²SCAN": 9.21, "r²SCAN+rVV10": 8.92, "PBEsol": 8.65, "RPBE": 9.37}, "with zero-point energies": {"r²SCAN": 9.27, "r²SCAN+rVV10": 8.98, "PBEsol": 8.72, "RPBE": 9.44}}}, "agreement": "r²SCAN, r²SCAN+rVV10, PBEsol and RPBE put the static solution energy from Ar gas from 8.65 to 9.37 eV, a spread of 8% of r²SCAN's value.", "log₁₀ of the solubility in this form": {"under Ar": {"100 °C": {"r²SCAN": -132.2, "r²SCAN+rVV10": -128.3, "PBEsol": -124.7, "RPBE": -134.5}, "400 °C": {"r²SCAN": -76.6, "r²SCAN+rVV10": -74.4, "PBEsol": -72.4, "RPBE": -77.8}, "800 °C": {"r²SCAN": -50.8, "r²SCAN+rVV10": -49.4, "PBEsol": -48.2, "RPBE": -51.6}}}, "r²SCAN's lowest form": {"form": "The guest lies 1.64 Å from the nearest site, which is one of O.", "guest's nearest atoms' distances, Å": {"O": [2.26, 2.26, 2.44, 2.44, 2.44, 2.44], "Ir": [2.36, 2.36, 2.83, 2.83, 2.83, 2.83]}, "guest's Bader charge, e": 0.05, "guest's Bader volume, Å³": 12.3, "quanta of the guest's vibrations, meV": [29, 45, 54], "relaxation volume, Å³": 10.3, "strain energy of the fixed cell, eV": 0.07, "atoms around the guest (x y z from it, Å)": "O -1.86 1.29 0.00; O 1.86 -1.29 0.00; Ir 0.02 2.36 0.00; Ir -0.02 -2.36 0.00; O -1.01 -1.52 -1.62; O 1.01 1.52 -1.62; O -1.01 -1.52 1.62; O 1.01 1.52 1.62; Ir -2.34 0.05 -1.59; Ir 2.34 -0.05 -1.59; Ir -2.34 0.05 1.59; Ir 2.34 -0.05 1.59; O -3.18 -0.82 0.00; O 3.18 0.82 0.00"}}, "at the Ir vacancy": {"lone vacancy's formation energy, eV": {"r²SCAN": 3.89, "r²SCAN+rVV10": 3.99, "PBEsol": 3.05, "RPBE": 2.29}, "solution energy, with the making of the vacancy, eV": {"from Ar gas": {"static": {"r²SCAN": 8.58, "r²SCAN+rVV10": 8.49, "PBEsol": 7.49, "RPBE": 7.5}, "with zero-point energies": {"r²SCAN": 8.63, "r²SCAN+rVV10": 8.54, "PBEsol": 7.54, "RPBE": 7.55}}}, "binding energy, eV": {"static": {"r²SCAN": 4.51, "r²SCAN+rVV10": 4.42, "PBEsol": 4.21, "RPBE": 4.17}, "with zero-point energies": {"r²SCAN": 4.53, "r²SCAN+rVV10": 4.44, "PBEsol": 4.22, "RPBE": 4.18}}, "agreement": "r²SCAN, r²SCAN+rVV10, PBEsol and RPBE put the static binding energy from 4.17 to 4.51 eV, a spread of 8% of r²SCAN's value.", "log₁₀ of the vacancies per host atom that would trap half of the guests": {"100 °C": {"r²SCAN": -61.8, "r²SCAN+rVV10": -60.6, "PBEsol": -57.7, "RPBE": -57.1}, "400 °C": {"r²SCAN": -34.6, "r²SCAN+rVV10": -33.9, "PBEsol": -32.3, "RPBE": -32.0}, "800 °C": {"r²SCAN": -22.0, "r²SCAN+rVV10": -21.6, "PBEsol": -20.6, "RPBE": -20.3}}, "in r²SCAN": {"form": "The guest is on a site of Ir, 0.52 Å from its centre.", "guest's nearest atoms' distances, Å": {"O": [2.18, 2.18, 2.29, 2.29, 2.52, 2.52]}, "guest's Bader charge, e": 0.25, "guest's Bader volume, Å³": 15.2, "quanta of the guest's vibrations, meV": [23, 35, 42], "relaxation volume, Å³": 9.8, "strain energy of the fixed cell, eV": 0.06, "atoms around the guest (x y z from it, Å)": "O 0.63 -0.63 1.99; O 0.63 -0.63 -1.99; O 0.99 2.07 0.00; O -2.07 -0.99 0.00; O -1.26 1.26 1.79; O -1.26 1.26 -1.79; O 2.74 -1.04 0.00; O 1.04 -2.74 0.00; Ir 1.93 -1.93 1.63; Ir 1.93 -1.93 -1.63; Ir -0.37 0.37 3.22; Ir -0.37 0.37 -3.22"}}, "at the O vacancy": {"lone vacancy's formation energy, eV": {"r²SCAN": 3.6, "r²SCAN+rVV10": 3.71, "PBEsol": 3.5, "RPBE": 2.9}, "solution energy, with the making of the vacancy, eV": {"from Ar gas": {"static": {"r²SCAN": 8.45, "r²SCAN+rVV10": 8.44, "PBEsol": 8.5, "RPBE": 8.4}, "with zero-point energies": {"r²SCAN": 8.51, "r²SCAN+rVV10": 8.49, "PBEsol": 8.55, "RPBE": 8.46}}}, "binding energy, eV": {"static": {"r²SCAN": 4.35, "r²SCAN+rVV10": 4.19, "PBEsol": 3.65, "RPBE": 3.88}, "with zero-point energies": {"r²SCAN": 4.36, "r²SCAN+rVV10": 4.2, "PBEsol": 3.66, "RPBE": 3.89}}, "agreement": "r²SCAN, r²SCAN+rVV10, PBEsol and RPBE put the static binding energy from 3.65 to 4.35 eV, a spread of 16% of r²SCAN's value.", "log₁₀ of the vacancies per host atom that would trap half of the guests": {"100 °C": {"r²SCAN": -59.6, "r²SCAN+rVV10": -57.4, "PBEsol": -50.2, "RPBE": -53.2}, "400 °C": {"r²SCAN": -33.4, "r²SCAN+rVV10": -32.2, "PBEsol": -28.2, "RPBE": -29.8}, "800 °C": {"r²SCAN": -21.2, "r²SCAN+rVV10": -20.5, "PBEsol": -18.0, "RPBE": -19.0}}, "in r²SCAN": {"form": "The guest is on a site of O, 0.42 Å from its centre.", "guest's nearest atoms' distances, Å": {"Ir": [2.19, 2.26, 2.26], "O": [2.61, 2.67, 2.67, 2.7, 2.7, 2.84]}, "guest's Bader charge, e": 0.08, "guest's Bader volume, Å³": 13.8, "quanta of the guest's vibrations, meV": [15, 40, 54], "relaxation volume, Å³": 11.7, "strain energy of the fixed cell, eV": 0.08, "atoms around the guest (x y z from it, Å)": "Ir -1.22 -1.82 0.00; Ir 1.30 0.73 1.70; Ir 1.30 0.73 -1.70; O 2.12 1.53 0.00; O -0.13 2.11 1.63; O -0.13 2.11 -1.63; O -2.00 -0.84 1.60; O -2.00 -0.84 -1.60; O -2.41 1.50 0.00; O -0.22 -2.53 1.60; O -0.22 -2.53 -1.60; Ir -1.02 2.93 0.00; O 2.63 -0.73 1.61; O 2.63 -0.73 -1.61; O 0.36 -0.20 3.22; O 0.36 -0.20 -3.22"}}}, "run_times": ["a perfect crystal, relaxed in r²SCAN in VASP, 3 runs (1 to 6 atoms): 86 to 685 s each on 32 vCPUs (AMD EPYC, Intel Xeon).", "a perfect crystal, relaxed in PBEsol in VASP, 2 runs (1 to 6 atoms): 42 to 514 s each on 32 vCPUs (AMD EPYC).", "a perfect crystal, relaxed in RPBE in VASP, 2 runs (1 to 6 atoms): 52 to 470 s each on 32 vCPUs (AMD EPYC).", "a perfect crystal, relaxed in r²SCAN+rVV10 in VASP, 2 runs (1 to 6 atoms): 92 to 683 s each on 32 vCPUs (AMD EPYC).", "a reference gas, relaxed in r²SCAN in VASP, with its vibrations, 2 runs (1 to 2 atoms): 55 to 478 s each on 16 vCPUs (AMD EPYC).", "a reference gas, relaxed in PBEsol in VASP, with its vibrations, 2 runs (1 to 2 atoms): 25 to 297 s each on 16 vCPUs (AMD EPYC, Intel Xeon).", "a reference gas, relaxed in RPBE in VASP, with its vibrations, 2 runs (1 to 2 atoms): 31 to 297 s each on 16 vCPUs (AMD EPYC).", "a reference gas, relaxed in r²SCAN+rVV10 in VASP, with its vibrations, 2 runs (1 to 2 atoms): 80 to 1,077 s each on 16 vCPUs (AMD EPYC, Intel Xeon).", "single points in r²SCAN and r²SCAN+rVV10 in VASP, with Bader charges by critic2, and r²SCAN's levels on the fine mesh, 8 runs (143 to 145 atoms): 5,629 to 10,677 s each on 32 vCPUs (AMD EPYC, Intel Xeon).", "a PBEsol single point in VASP, on the coarse mesh, 8 runs (143 to 145 atoms): 1,109 to 1,864 s each on 16 vCPUs (AMD EPYC, Intel Xeon).", "a RPBE single point in VASP, on the coarse mesh, 8 runs (143 to 145 atoms): 1,316 to 2,632 s each on 16 vCPUs (AMD EPYC, Intel Xeon).", "a search for forms and paths with the learned potential PET-MAD-S 1.6, which only proposes structures (145 atoms): 1,234 s on 8 vCPUs (Intel Xeon).", "a search for forms and paths with the learned potential PET-OMat-S 1.0, which only proposes structures (145 atoms): 735 s on 8 vCPUs (Intel Xeon).", "the choice of the next runs, with any further paths from the learned potential PET-MAD-S 1.6, 7 runs: 2 to 49 s each on 4 vCPUs (AMD EPYC, Intel Xeon).", "a r²SCAN single point in VASP, to screen a proposed structure, 26 runs (144 to 145 atoms): 1,067 to 3,410 s each on 16 vCPUs (AMD EPYC, Intel Xeon).", "a r²SCAN relaxation in VASP, with the guest's force constants, 5 runs (144 to 145 atoms): 3,644 to 7,601 s each on 32 vCPUs (AMD EPYC, Intel Xeon).", "a r²SCAN search for a saddle in VASP, with the guest's force constants and a descent to its ends, 4 runs (145 atoms): 7,429 to 22,153 s each on 32 vCPUs (AMD EPYC, Intel Xeon).", "PBEsol single points in VASP, with and without spin, 4 runs (144 to 145 atoms): 2,782 to 3,331 s each on 16 vCPUs (AMD EPYC, Intel Xeon).", "a search for single sites' forms with the learned potential PET-MAD-S 1.6, which only proposes structures, 2 runs (143 atoms): 1,388 to 1,789 s each on 4 vCPUs (AMD EPYC).", "a search for single sites' forms with the learned potential PET-OMat-S 1.0, which only proposes structures, 2 runs (143 atoms): 1,031 to 1,312 s each on 4 vCPUs (AMD EPYC).", "a r²SCAN relaxation in VASP, 2 runs (143 atoms): 1,878 to 2,682 s each on 32 vCPUs (AMD EPYC).", "a search for the guest's forms at a vacancy with the learned potential PET-MAD-S 1.6, which only proposes structures, 4 runs (144 atoms): 291 to 372 s each on 8 vCPUs (Intel Xeon).", "a search for the guest's forms at a vacancy with the learned potential PET-OMat-S 1.0, which only proposes structures, 2 runs (144 atoms): 203 to 244 s each on 8 vCPUs (Intel Xeon)."]}